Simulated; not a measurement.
{"formula": "Ca2Au3Ga", "space_group": "Cm", "property": "plasma frequency and Fermi velocity", "method": {"name": "r²SCAN", "program": "Our DFT code and BoltzTraP2 26.3.1", "known_error": "In our tests on 28 metals, its plasma frequencies missed the measured ones by 13% in the median and were mostly too high, most of all in the magnets Fe and FeSn, at 1.7 and 2.6 times the measured."}, "notes": ["BoltzTraP2 interpolated the bands from 3219 irreducible k-points. The sums over the Fermi surface are at 300 K, without spin–orbit coupling. The plasma frequency is Drude's, unscreened. All electrons are taken to have one mean free path λ, which isn't calculated. Correlations that make electrons heavier are left out."], "values": {"plasma_frequency_eV": 4.21, "rms_fermi_velocity_1e5_m_per_s": 5.33, "resistivity_times_mean_free_path_1e-16_ohm_m2": 16.6, "lowest_plasma_frequency_eV": 3.35, "highest_plasma_frequency_eV": 5.04, "resistivity_times_mean_free_path_along_best_axis_1e-16_ohm_m2": 12.1, "resistivity_times_mean_free_path_along_worst_axis_1e-16_ohm_m2": 25.9}, "structure": {"cell": {"a": 10.627, "b": 4.567, "c": 7.194, "beta": 131.55}, "sites": [["Ca", "2a", 0, 0, 0], ["Ca", "2a", 0.0962, 0, 0.6052], ["Au", "2a", 0.3694, 0, 0.5753], ["Au", "2a", 0.411, 0, 0.1948], ["Au", "2a", 0.7079, 0, 0.0166], ["Ga", "2a", 0.7224, 0, 0.4043]], "relaxed_in": "r²SCAN", "starting_structure": "a guess, made by putting other elements into another crystal's structure, and relaxing or resizing it with learned potentials"}, "ground_state": {"method": "r²SCAN", "program": "our DFT code", "energy_above_hull_meV_per_atom": 2, "magnetic_order": "none"}, "notes_on_the_results": {"notes": ["The plasma frequency is 5.04 eV along b, 4.06 at 4° from c and 3.35 at 4° from the normal to the bc plane, with a root mean square of 4.21. On their own k-mesh, these sums have 0.52 states per eV and atom at the Fermi level.", "The resistivity times λ is 12.1 × 10⁻¹⁶ Ω m² along b, 16.9 at 2° from c and 25.9 at 2° from the normal to the bc plane, with a harmonic mean of 16.6.", "The remaining notes are on the crystal's structure and ground state.", "An estimate puts this formula's other structure higher. It rests on a stored DFT result in VASP's r²SCAN, shifted by a fit to the scale of our DFT code's r²SCAN. Only the shift depends on a structure that a learned potential relaxed."]}, "run_times": {"this_property": ["Our DFT code, r²SCAN single point with band energies (6 atoms, 360 k-points, bands at 163 k-points): 35 s on 4 vCPUs (AMD EPYC).", "Our DFT code, r²SCAN single point with band energies, 7 runs (6 atoms, 360 k-points): from 15 s (bands at 320 k-points) to 38 s (bands at 1,609 k-points) on 16 vCPUs (AMD EPYC), summing to 3.0 min.", "BoltzTraP2, band interpolation and Boltzmann transport, 3 runs (6 atoms, 4 bands): from 8 s (163 irreducible k-points) to 14 s (1,166 irreducible k-points) on 4 vCPUs (AMD EPYC), summing to 32 s.", "BoltzTraP2, band interpolation and Boltzmann transport (6 atoms, 4 bands, 3,219 irreducible k-points): 26 s on 32 vCPUs (AMD EPYC).", "Together these used 66 vCPU-minutes."]}}